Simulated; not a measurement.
{"formula": "V9Cu", "space_group": "Cmmm", "property": "Bader charges", "method": {"name": "r²SCAN, with Bader's analysis of the density", "program": "our DFT code", "known_error": "In our tests on over 100 crystals, our DFT code's and VASP's mean charges of an element differed by 0.01 e in the median, and by about 0.3 e at most, in perchlorates, where our DFT code's match a calculation with all the electrons."}, "notes": ["Sites are numbered by element in the order of the structure's list, and are given only where an element's atoms differ by 0.05 e or more.", "A Bader charge is not an oxidation state: in a salt it's usually smaller, and in an alloy it also counts how the atoms share the space.", "Our own script averages the atoms' charges, and gives any maximum of the density on a bond between two like atoms of a non-metal or metalloid to those atoms.", "Electrons between the atoms, as in an electride, count as an atom's unless the density has a maximum there."], "values": {"mean_charges_e": {"V": 0.07, "Cu": -0.6}, "charges_of_unlike_sites_e": {"V1": 0.01, "V2": -0.01, "V3": 0.23, "V4": -0.01, "V5": 0.08}, "mean_basin_volumes_Å3": {"V": 13.0, "Cu": 14.0}}, "structure": {"cell": {"a": 3.037, "b": 3.97, "c": 21.676}, "sites": [["V", "2a", 0, 0, 0], ["V", "4k", 0, 0, 0.2034], ["V", "4k", 0, 0, 0.4025], ["V", "4l", 0, 0.5, 0.1012], ["V", "4l", 0, 0.5, 0.3044], ["Cu", "2c", 0.5, 0, 0.5]], "relaxed_in": "r²SCAN", "starting_structure": "a guess, made by putting other elements into another crystal's structure, and relaxing or resizing it with learned potentials"}, "ground_state": {"method": "r²SCAN", "program": "our DFT code", "energy_above_hull_meV_per_atom": 8, "magnetic_order": "none"}, "run_times": {"this_property": ["Our DFT code, r²SCAN single point with Bader charges (10 atoms, 800 k-points): 60 s on 4 vCPUs (AMD EPYC)."]}}